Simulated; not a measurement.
{"series": "Clean interfaces of Pnma NiSi(010) with liners and caps", "what_changes": "the partner, with the strain and turn that fit it", "about": "These values are gathered from the members' own records, and the series may have further members that aren't given here. A pair of members is compared in the methods that have both. The methods disagree on it if two put it in opposite orders, each by more than any stated margin, and it's otherwise too close to tell if one is within that margin. Signs are counted likewise. A percentage is null where the mean size is within the margin. Agreement between methods doesn't show that they're right.", "quantities": [{"quantity": "the work of adhesion, in J/m²", "methods_and_checks": ["The other methods are single points on those structures, scaled to their own volumes of the wire. This sort missed its lab check, of works of adhesion. Differences between pairs were off by 1.35 J/m², or 143% of their measured size. Ours was the weakest of the one to three interfaces that we calculated for a pair. Those are at 0 K, and their bare faces can be far more reactive than real ones, while most measurements were made hot."], "members": [{"member": "coincidence interface of Pnma NiSi(010) with two sheets of graphene", "note": "The searches didn't all end on one form, so a lower one may have been missed.", "r²SCAN+rVV10": 0.42, "r²SCAN": 0.09, "rev-vdW-DF2": 0.33, "RPBE+D4": 0.42}, {"member": "coincidence interface of Pnma NiSi(010) with Ta-terminated WC-type TaN(0001)", "note": "The partner is strained by up to 3.5%, which a thick film wouldn't be. The searches didn't all end on one form, so a lower one may have been missed.", "r²SCAN": 4.51, "r²SCAN+rVV10": 5.11, "PBEsol": 4.72, "RPBE": 3.87}], "agreement": {"margin": 0.05, "all methods": {"on_each_member's_sign": {"agree": 2, "disagree": 0}, "on_each_pair's_order": {"agree": 1, "disagree": 0}}, "r²SCAN against r²SCAN+rVV10": {"on_each_member's_sign": {"agree": 2, "disagree": 0}, "on_each_pair's_order": {"agree": 1, "disagree": 0}, "mean_difference": -0.465, "mean_absolute_difference_as_percent_of_the_mean_size": 16.8, "mean_absolute_difference_in_changes_between_members_as_percent_of_their_mean_size": 5.8}}}]}